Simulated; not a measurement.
{"formula": "Ba3LaPt2O9", "space_group": "C2/c", "property": "magnetic ground state among collinear orders", "method": {"name": "r²SCAN", "program": "dft", "known_error": "On oxides and halides that come out as metals without a U in our tests, it told rightly whether a magnet has a net moment or is an antiferromagnet in 25 of 44, and gave moments to 32 of 38 that have no magnetic order. Its competing phases and elements may have used one too. Put on one zero, their energies agreed within 0.13 meV per atom in nine of ten, but about one magnetic run in fifty ended in another state."}, "notes": ["The moments are spins alone, and a site's is that within a sphere whose radius is about 0.4 of its atom's shortest bond.", "A label such as O1 counts that element's sites, in the structure's order.", "The values with spin–orbit coupling rest on a further run, with no atom moved and the spins started along c. All the others leave it out.", "Without a U, r²SCAN can turn an insulating oxide or halide with moments into a metal.", "r²SCAN can give a metal moments that are too large, or that the real one lacks, and can choose the wrong order."], "caution": "Some of these results are doubtful; see the notes after them.", "values": {"magnetic_order": "ferromagnetic", "kind_of_order_is_decided_in_this_method": false, "net_moment_μB_per_formula_unit": 1.0, "magnetisation_T": 0.049, "site_moments_μB": {"Pt": 0.17, "O1": 0.06, "O2": 0.04, "O3": 0.06, "O4": 0.07, "O5": 0.05}, "spin_polarisation_at_fermi_level_percent": -83, "whole_band_gap_of_the_insulating_spin_eV": 2.8, "with_spin_orbit": {"sizes_of_spin_moments_μB": {"Pt": 0.11}, "net_spin_moment_μB_per_formula_unit": 0.64}, "without_it_on_the_same_k_points": {"sizes_of_spin_moments_μB": {"Pt": 0.17}, "net_spin_moment_μB_per_formula_unit": 1.0}, "list_of_orders": [{"order": "parallel spins", "energy_meV_per_magnetic_atom": 0}, {"order": "no moments", "energy_meV_per_magnetic_atom": 10.4}]}, "structure": {"cell": {"a": 5.999, "b": 10.293, "c": 15.336, "beta": 93.41}, "sites": [["Ba", "4e", 0, 0.0101, 0.25], ["Ba", "8f", 0.0137, 0.3343, 0.5957], ["La", "4a", 0, 0, 0], ["Pt", "8f", 0.0266, 0.3357, 0.1618], ["O", "4e", 0, 0.4858, 0.25], ["O", "8f", 0.0496, 0.177, 0.0919], ["O", "8f", 0.1802, 0.4091, 0.4299], ["O", "8f", 0.2183, 0.2634, 0.2656], ["O", "8f", 0.2176, 0.0895, 0.8948]], "relaxed_in": "r²SCAN", "starting_structure": "a guess, made by putting other elements into another crystal's structure, and relaxing or resizing it with learned potentials"}, "ground_state": {"method": "r²SCAN", "program": "dft", "energy_above_hull_meV_per_atom": 1}, "notes_on_the_results": {"notes": ["By their coarse meshes of k-points, the list's energies can be several meV off.", "The polarisation is averaged over about 0.1 eV, and is negative since it favours the minority spin.", "The magnetic order is undecided, since a rougher run with opposed spins, which are slight within the atomic spheres, ended near or below parallel spins and wasn't followed up. The values are for the lowest of the other states.", "No state is clearly lower than this one, of those found from 11 collinear starts. The list's distances and energies, per Pt, are from rougher runs with fewer k-points, on the structure relaxed from parallel spins. With the full k-points, and relaxed only where that promised a gain, the best other state lies 11.3 meV per Pt higher. One rougher run, whose opposed spins are slight within the atomic spheres, ended 1.0 meV per Pt above parallel spins, and isn't counted among the other states. So their lead may be smaller.", "The ground state's Fermi level lies about 0.2 eV below a gap of about 2.5 eV, with 2 holes between them for every 30 atoms. It is a half-metal, with its gap in the majority spin. The polarisation's average reaches an edge of that gap, so the polarisation isn't a half-metal's 100% in the other spin, and the crystal may only be near one."]}}